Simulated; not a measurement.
{"formula": "LaMnRuC2", "space_group": "I-4m2", "property": "magnetic ground state among collinear orders", "method": {"name": "r²SCAN", "program": "dft", "known_error": "On metals of V to Ni other than oxides and halides in our tests, it told rightly whether a magnet has a net moment or is an antiferromagnet in 82 of 96, made strong magnets' net moments 14% too large on average, and gave moments to 13 of 22 that have no magnetic order. Its competing phases and elements may have used any of our builds. Put on one zero, their energies agreed within 0.13 meV per atom in nine of ten, but about one magnetic run in fifty ended in another state."}, "notes": ["The moments are spins alone, and a site's is that within a sphere whose radius is about 0.4 of its atom's shortest bond.", "Moments that are too large can reverse the polarisation's sign, as they do in iron.", "In our tests r²SCAN made most magnetic metals' net moments too large, a few by over half. A weak moment can be several times too large, and even a large one may not be real."], "caution": "Some of these results are doubtful; see the notes after them.", "values": {"magnetic_order": "ferromagnetic", "kind_of_order_is_decided_in_this_method": true, "net_moment_μB_per_formula_unit": 2.36, "magnetisation_T": 0.4, "site_moments_μB": {"La": -0.09, "Mn": 2.44, "Ru": 0.04, "C": -0.09}, "spin_polarisation_at_fermi_level_percent": -26, "list_of_orders": [{"order": "parallel spins", "energy_meV_per_magnetic_atom": 0}, {"order": "spins opposed in none of the Mn–Mn pairs at 3.57 Å and all at 6.03 Å", "energy_meV_per_magnetic_atom": 12.1}, {"order": "spins opposed in 1/4 of the Mn–Mn pairs at 3.57 Å and 1/4 at 6.03 Å", "energy_meV_per_magnetic_atom": 75}, {"order": "spins opposed in half of the Mn–Mn pairs at 3.57 Å and half at 6.03 Å", "energy_meV_per_magnetic_atom": 165}, {"order": "spins opposed in all of the Mn–Mn pairs at 3.57 Å and half at 6.03 Å", "energy_meV_per_magnetic_atom": 335}]}, "structure": {"cell": {"a": 3.57, "c": 10.946}, "sites": [["La", "2a", 0, 0, 0], ["Mn", "2c", 0, 0.5, 0.25], ["Ru", "2d", 0, 0.5, 0.75], ["C", "4e", 0, 0, 0.3455]], "relaxed_in": "r²SCAN", "starting_structure": "a guess, made by putting other elements into a known structure and scaling its cell"}, "ground_state": {"method": "r²SCAN", "program": "dft", "energy_above_hull_meV_per_atom": 150}, "notes_on_the_results": {"notes": ["By their coarse meshes of k-points, the list's energies can be several meV off.", "The polarisation is averaged over about 0.1 eV, and is negative since it favours the minority spin.", "This is the lowest state found from 14 collinear starts. The list's distances and energies, per Mn, are from rougher runs with fewer k-points, on the structure relaxed from parallel spins. With the two compared states relaxed and with the full k-points, the best other state lies 13.4 meV per Mn higher. The list leaves out the state without moments, which lies at +608."]}}